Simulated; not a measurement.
{"property": "nucleation of a metal on a surface: a small cluster", "metal": "Rh", "atoms": 3, "substrate": "bare Ge(100), with buckled dimers (p(2×2))", "series": ["Rh clusters on bare Ge(100), with buckled dimers (p(2×2)), by the number of atoms", "Clusters of 3 atoms on bare Ge(100), with buckled dimers (p(2×2)), by the metal", "Clusters of 3 Rh atoms, by the substrate"], "slab": "The slab was cut from the bulk crystal, with 7 atomic layers and an H-capped back. The lowest 2 layers and their H are held. Its cell has 72 atoms. The p(2×2) buckling stands in for the real face's closely related c(4×2).", "method": "Plane-wave PAW DFT, with a dipole correction, a 2×2 k-mesh shifted off Γ and 0.03 eV of Gaussian smearing, from which the energies are extrapolated to none. r²SCAN+rVV10 (cutoff 510 eV) chose the structures. PBEsol (510 eV) and rev-vdW-DF2 (510 eV) relaxed those again wherever they give a value, with no wider search. All are on r²SCAN+rVV10's lattice. In the DFT code each final energy had a search for lower electronic states with collinear spins, which doesn't try every magnetic order. There is no spin–orbit, zero-point or thermal term, and no vibrations were calculated. The free atom is in each method's lowest state, which needn't be the real atom's.", "search": "The learned potentials PET-MAD-S v1.6.0 and PET-OMat-S v1.0.0 (with D3) and a third one relaxed 594 random, grown and altered starts, some of them as deep as the lone adatom, and any that split or came within 4.3 Å of its periodic image was dropped. r²SCAN+rVV10 at 450 eV on a 1×1 k-mesh shifted off Γ began to relax 17 of their low structures, and went on with 8, of which 6 had the full settings. A potential also chose some of the relaxations' steps, but every structure here ends on DFT's own forces (at most 0.06 eV/Å, or 0.08 in the other relaxed methods). The lone adatom was relaxed from a structure that another search had found.", "definitions": "On the learned potentials most of this metal's clusters break bonds of this surface, so flat and heaped ones aren't compared. The energies are of the lowest structure that was met by relaxing clusters onto the surface, and include any reaction, so the binding against free atoms is only a lower bound. A positive binding is a gain.", "known_errors": "This method missed our own marks against measurements. In r²SCAN+rVV10, dimers' binding on metals had a median error of 47% (0.09 eV; always guessing the measured median gives 34%), too strong in 6 of 14, with the right sign in 10 of 11 changes over 0.1 eV. Lone atoms' binding, nearly all on metals, had a median error of 26% (0.53 eV; always guessing the measured median gives 15%), too strong in 21 of 26, with the right sign in 48 of 62 changes over 0.1 eV. Whether the flat cluster of six is the lower gave the observed wetting in 50 of 59 pairs, and wrongly said 'wets' in 9 and 'does not wet' in 0, while guessing that metals alone are wetted gets 50. No nitride, silica or passivated face was among these. A search of twice the effort from another seed, on 5 random pairs of this sort, ended over 0.1 eV lower for 3 of 10 structures and as much higher for 1 (by at most 0.6 eV, or 4% of that one's binding against free atoms).", "doubts": ["Some of these results are doubtful; see the notes after them."], "energies_eV": {"binding per atom, against lone adatoms": {"r²SCAN+rVV10": -0.29, "PBEsol": -0.46, "rev-vdW-DF2": -0.17}, "energy per atom over the bulk metal": {"r²SCAN+rVV10": 0.03, "PBEsol": -0.16, "rev-vdW-DF2": -0.25}, "binding per atom, against free atoms": {"r²SCAN+rVV10": 5.76, "PBEsol": 6.84, "rev-vdW-DF2": 6.36}}, "agreement_on_the_sign": {"binding per atom, against lone adatoms": "all 3 methods agree"}, "structures_in_r²SCAN+rVV10": {"surface_cell_ang": [[11.31, 0.0], [0.0, 11.31]], "lowest": {"shape": "planar", "distances_between_neighbours_ang": [2.96, 3.03], "each_atom's_nearest_in_the_slab_ang": ["Ge 2.42, Ge 2.44, Ge 2.50, Ge 2.56, Ge 2.57, Ge 2.66", "Ge 2.35, Ge 2.40, Ge 2.45, Ge 2.47, Ge 2.59", "Ge 2.42, Ge 2.47, Ge 2.52, Ge 2.55, Ge 2.60, Ge 2.62"], "heights_over_the_clean_slab's_highest_atom_but_H_ang": [-2.19, -1.95, -2.19], "slab_bonds_parted": {"Ge–Ge": 4}, "largest_move_of_a_slab_atom_but_H_ang": 2.3, "bader_charge_e": -1.53, "atoms'_Hirshfeld_moments_muB": [0.1, 0.0, 0.0], "moment_of_the_cell_muB": 1.0, "highest_filled_and_lowest_empty_level_on_the_mesh_from_the_vacuum_eV": [-4.75, -4.65], "binding_within_the_cluster_lifted_off_and_frozen_eV": 2.66, "binding_of_that_frozen_cluster_to_the_slab_eV": 14.61, "distance_to_its_periodic_image_ang": 8.3, "atoms_from_its_middle_ang": ["Rh 2.08 1.13 -0.08", "Rh -0.93 0.91 0.16", "Rh -1.15 -2.04 -0.08"], "nearest_slab_atoms_ang": ["Ge -2.44 2.48 -0.73", "Ge 0.44 -0.45 -1.27", "Ge -1.11 -1.93 -2.49", "Ge 1.94 1.07 -2.50", "Ge 3.75 2.84 -0.55", "Ge -1.81 -0.59 1.88", "Ge 0.64 1.76 1.86", "Ge -2.84 -3.80 -0.40", "Ge 4.49 0.69 0.72", "Ge -1.83 1.92 2.37", "Ge -0.66 -4.44 0.76", "Ge -3.64 -1.57 0.57", "Ge 1.58 3.65 0.56", "Ge 0.07 -2.54 2.26", "Ge 2.63 -0.06 2.28", "Ge 1.75 -1.67 0.45"]}}, "lone_adatom": {"binding_against_the_free_atom_eV": {"r²SCAN+rVV10": 6.04, "PBEsol": 7.3, "rev-vdW-DF2": 6.53}, "in_r²SCAN+rVV10": {"each_atom's_nearest_in_the_slab_ang": ["Ge 2.34, Ge 2.59, Ge 2.60"], "heights_over_the_clean_slab's_highest_atom_but_H_ang": [-2.15], "slab_bonds_parted": {"Ge–Ge": 2}, "largest_move_of_a_slab_atom_but_H_ang": 1.14, "bader_charge_e": -0.5, "atoms'_Hirshfeld_moments_muB": [0.0], "moment_of_the_cell_muB": 0.0, "work_function_eV": 4.45}}, "free_atom's_unpaired_electrons": {"r²SCAN+rVV10": 3.0, "PBEsol": 3.0, "rev-vdW-DF2": 3.0, "HSE06+D3(BJ)": 3.0}, "bulk_metal_cohesive_energy_eV": {"r²SCAN+rVV10": 5.79, "PBEsol": 6.67, "rev-vdW-DF2": 6.11}, "clean_slab_in_r²SCAN+rVV10": {"band_edges_from_the_vacuum_on_a_2x2_mesh_through_Gamma_eV": [-4.95, -4.65]}, "other_runs": "Those of the lone adatom, the clean slab and the other references are in this pair's record of two atoms, and each smaller cluster's in its own.", "notes_on_the_results": {"doubts": ["The lone adatom lies 2.1 Å below the slab's highest atom but H, and so in the surface or a hollow of it.", "An atom of the lowest cluster of 2 lies 2.1 Å below the slab's highest atom but H, and so in the surface or a hollow of it.", "An atom of the lowest cluster lies 2.2 Å below the slab's highest atom but H, and so in the surface or a hollow of it.", "The cluster that the energies use lies wholly beneath the slab's top layer, so they say nothing of how the metal binds to this surface or wets it.", "On the learned potentials, bonds of the slab parted under 100% of the clusters of four that were let down on it. Such structures are many, so a lower one may well have been missed, for the lone adatom too."]}, "run_times": ["relaxations with a learned potential, and not DFT, 2 runs (75 atoms): 11 to 19 s each on one shared H100.", "search for a cluster's structures on the learned potential PET-MAD-S v1.6.0 (75 atoms): 1,061 s on 8 vCPUs (AMD EPYC).", "search for a cluster's structures on the learned potential PET-OMat-S v1.0.0 (75 atoms): 959 s on 8 vCPUs (AMD EPYC).", "r²SCAN+rVV10 points of a first look at a cluster, in the DFT code, 6 runs (75 atoms): 124 to 428 s each on 8 vCPUs (AMD EPYC, Intel Xeon).", "r²SCAN+rVV10 points of a first look at a cluster (first steps chosen on PET-MAD-S v1.6.0, corrected to them), in the DFT code (75 atoms): 204 s on 8 vCPUs (AMD EPYC).", "r²SCAN+rVV10 points of a first look at a cluster (first steps chosen on PET-OMat-S v1.0.0, corrected to them), in the DFT code, 2 runs (75 atoms): 147 to 176 s each on 8 vCPUs (AMD EPYC).", "r²SCAN+rVV10 points that relax a cluster (first steps chosen on PET-OMat-S v1.0.0, corrected to them), in the DFT code (75 atoms): 274 s on 8 vCPUs (AMD EPYC).", "r²SCAN+rVV10 points that relax a cluster, with the search for lower states (first steps chosen on PET-OMat-S v1.0.0, corrected to them), in the DFT code (75 atoms): 1,638 s on 16 vCPUs (Intel Xeon).", "r²SCAN+rVV10 points that relax a cluster, in the DFT code, 3 runs (75 atoms): 78 to 727 s each on 8 vCPUs (Intel Xeon).", "r²SCAN+rVV10 points that relax a cluster, with the search for lower states, in the DFT code, 3 runs (75 atoms): 425 to 1,646 s each on 16 vCPUs (AMD EPYC, Intel Xeon).", "search for a cluster's structures at the lone adatom's depth, on the learned potential PET-MAD-S v1.6.0, 2 runs (75 atoms): 91 to 135 s each on 16 vCPUs (AMD EPYC, Intel Xeon).", "search for a cluster's structures at the lone adatom's depth, on the learned potential PET-OMat-S v1.0.0, 2 runs (75 atoms): 103 to 125 s each on 16 vCPUs (AMD EPYC, Intel Xeon).", "r²SCAN+rVV10 points of a first look at a cluster (first steps chosen on PET-MAD-S v1.6.0, corrected to them), in the DFT code, 4 runs (75 atoms): 21 to 25 s each on one H100.", "r²SCAN+rVV10 points of a first look at a cluster (first steps chosen on PET-OMat-S v1.0.0, corrected to them), in the DFT code, 4 runs (75 atoms): 20 to 31 s each on one H100.", "r²SCAN+rVV10 points that relax a cluster (first steps chosen on PET-MAD-S v1.6.0, corrected to them), in the DFT code, 2 runs (75 atoms): 26 to 31 s each on one H100.", "r²SCAN+rVV10 points that relax a cluster (first steps chosen on PET-OMat-S v1.0.0, corrected to them), in the DFT code, 2 runs (75 atoms): 21 to 26 s each on one H100.", "r²SCAN+rVV10 points that relax a cluster, with the search for lower states (first steps chosen on PET-MAD-S v1.6.0, corrected to them), in the DFT code, 2 runs (75 atoms): 39 to 42 s each on one H100.", "PBEsol points that relax a cluster, with the search for lower states (first steps chosen on PET-MAD-S v1.6.0, corrected to them), in the DFT code (75 atoms): 41 s on one H100.", "rev-vdW-DF2 points that relax a cluster, with the search for lower states (first steps chosen on PET-MAD-S v1.6.0, corrected to them), in the DFT code (75 atoms): 54 s on one H100.", "r²SCAN+rVV10 single points of a cluster lifted off its slab, with the search for lower states, in the DFT code (3 atoms): 42 s on one H100."]}